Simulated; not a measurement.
{"formula": "Ti3VGa2", "space_group": "P-3m1", "property": "Bader charges", "method": {"name": "r²SCAN, with Bader's analysis of the density", "program": "our DFT code", "known_error": "In our tests on over 100 crystals, our DFT code's and VASP's mean charges of an element differed by 0.01 e in the median, and by about 0.3 e at most, in perchlorates, where our DFT code's match a calculation with all the electrons."}, "notes": ["Sites are numbered by element in the order of the structure's list, and are given only where an element's atoms differ by 0.05 e or more.", "A Bader charge is not an oxidation state: in a salt it's usually smaller, and in an alloy it also counts how the atoms share the space.", "Our own script averages the atoms' charges, and gives any maximum of the density on a bond between two like atoms of a non-metal or metalloid to those atoms.", "Electrons between the atoms, as in an electride, count as an atom's unless the density has a maximum there.", "The remaining notes are on the crystal's structure and ground state.", "r²SCAN can give a metal moments that are too large, or that the real one lacks, and can choose the wrong order."], "caution": "The crystal's structure or ground state is in some doubt; see the notes after the results.", "structure": {"cell": {"a": 4.464, "c": 5.398}, "sites": [["Ti", "1a", 0, 0, 0], ["Ti", "2d", "1/3", "2/3", 0.2794], ["V", "1b", 0, 0, 0.5], ["Ga", "2d", "1/3", "2/3", 0.7683]], "relaxed_in": "r²SCAN", "starting_structure": "a guess, made by putting other elements into another crystal's structure, and relaxing or resizing it with learned potentials"}, "values": {"mean_charges_e": {"Ti": 1.0, "V": 0.13, "Ga": -1.56}, "charges_of_unlike_sites_e": {"Ti1": 0.94, "Ti2": 1.02}, "mean_basin_volumes_Å3": {"Ti": 11.9, "V": 14.9, "Ga": 21.2}}, "ground_state": {"method": "r²SCAN", "program": "our DFT code", "energy_above_hull_meV_per_atom": 0, "magnetic_order": "ferromagnetic"}, "notes_on_the_results": {"notes": ["The remaining notes are on the crystal's structure and ground state.", "Learned potentials relaxed some other structures of this formula and put them higher, and DFT didn't calculate them, so one may still be lower."]}, "run_times": {"this_property": ["Our DFT code, r²SCAN single point with Bader charges (6 atoms, 1,152 k-points, spin-polarised): 67 s on 4 vCPUs (AMD EPYC)."]}}